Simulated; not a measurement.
{"formula": "RbAtCl4", "space_group": "I4/mcm", "property": "Bader charges", "method": {"name": "r²SCAN+rVV10, with Bader's analysis of the density", "program": "our DFT code", "known_error": "In our tests on over 100 crystals, our DFT code's and VASP's mean charges of an element differed by 0.01 e in the median, and by about 0.3 e at most, in perchlorates, where our DFT code's match a calculation with all the electrons."}, "notes": ["A Bader charge is not an oxidation state: in a salt it's usually smaller, and in an alloy it also counts how the atoms share the space.", "Our own script averages the atoms' charges, and gives any maximum of the density on a bond between two like atoms of a non-metal or metalloid to those atoms.", "The values leave out spin–orbit coupling.", "The remaining notes are on the crystal's structure and ground state.", "Nearly all the compounds of At from which the hull is built are copies of like elements' compounds, so a missing competing phase is likelier than usual.", "Spin–orbit coupling, left out unless a result names it, is strong in At. In our r²SCAN tests it raised four astatides' formation energies by 0.2 eV per At atom, lowered KAtF₄'s by as much, and narrowed the astatides' gaps by up to 0.9 eV.", "The gap of a halide in r²SCAN+rVV10 is typically 25 to 35% too narrow, by our tests."], "values": {"mean_charges_e": {"Rb": 0.87, "At": 1.38, "Cl": -0.56}, "mean_basin_volumes_Å3": {"Rb": 26.6, "At": 30.0, "Cl": 34.2}}, "structure": {"cell": {"a": 7.653, "c": 13.932}, "sites": [["Rb", "4a", 0, 0, 0.25], ["At", "4d", 0, 0.5, 0], ["Cl", "16l", 0.1704, 0.6704, 0.1299]], "relaxed_in": "r²SCAN+rVV10", "starting_structure": "a guess, made by putting other elements into another crystal's structure, with its cell estimated from like compounds, by learned potentials and a fit to DFT's volumes"}, "ground_state": {"method": "r²SCAN+rVV10", "program": "our DFT code", "energy_above_hull_meV_per_atom": 0, "magnetic_order": "none"}, "notes_on_the_results": {"notes": ["The basins leave out 5% of the cell, where the density is under 0.001 electrons per bohr³."]}, "run_times": {"this_property": ["Our DFT code, r²SCAN+rVV10 single point with Bader charges (12 atoms, 5×5×5 k-mesh): 57 s on 4 vCPUs (Intel Xeon)."]}}